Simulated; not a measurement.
{"property": "nucleation of a metal on a surface: a small cluster, flat against heaped", "metal": "Bi", "atoms": 2, "substrate": "bare monoclinic HfO₂(-111)", "series": ["Bi clusters on bare monoclinic HfO₂(-111), by the number of atoms", "Clusters of 2 atoms on bare monoclinic HfO₂(-111), by the metal", "Clusters of 2 Bi atoms, by the substrate"], "slab": "The slab was cut from the bulk crystal, with 3 trilayers, of which the lowest is held. Its back is bare and relaxed. Its cell has 108 atoms.", "method": "Plane-wave PAW DFT, with a dipole correction, a 2×2 k-mesh and 0.03 eV of Gaussian smearing, from which the energies are extrapolated to none. r²SCAN+rVV10 (cutoff 570 eV) chose the structures. PBEsol (510 eV) and rev-vdW-DF2 (510 eV) relaxed those again wherever they give a value, with no wider search. All are on r²SCAN+rVV10's lattice. HSE06+D3(BJ) (510 eV) gives single points on r²SCAN+rVV10's structures. In the DFT code each final energy had a search for lower electronic states with collinear spins, which doesn't try every magnetic order. There is no spin–orbit, zero-point or thermal term, and no vibrations were calculated. The free atom is in each method's lowest state, which needn't be the real atom's.", "search": "The learned potentials PET-MAD-S v1.6.0 and PET-OMat-S v1.0.0 (with D3) and a third one relaxed 350 random, grown and altered starts, and any that split or came within 4.3 Å of its periodic image was dropped. r²SCAN+rVV10 at 450 eV on a 1×1 k-mesh shifted off Γ began to relax 15 of their low structures, and went on with 8, of which 4 had the full settings. A potential also chose some of the relaxations' steps, but every structure here ends on DFT's own forces (at most 0.06 eV/Å, or 0.08 in the other relaxed methods). In PBEsol the lone adatom is a lower one, at another site or spin than the one that is printed, from a separate search for its diffusion in the same cell. The clusters had no such search, so that is left out of the agreement on the binding's sign.", "definitions": "A cluster is heaped if an atom sits on top of others, or stands over 1.2 Å above one and clearly further from the slab, so an upright one counts. Any other is called flat, and can be tilted, puckered or even three-dimensional. Either may be a saddle. One under which a bond of the slab has parted counts apart, as reacted. Reactions, alloying and defects weren't searched for. But for their difference, the energies are of the lower of flat and heaped, and a positive binding is a gain.", "known_errors": "This method missed our own marks against measurements. In r²SCAN+rVV10, dimers' binding on metals had a median error of 47% (0.09 eV; always guessing the measured median gives 34%), too strong in 6 of 14, with the right sign in 10 of 11 changes over 0.1 eV. Lone atoms' binding, nearly all on metals, had a median error of 26% (0.53 eV; always guessing the measured median gives 15%), too strong in 21 of 26, with the right sign in 48 of 62 changes over 0.1 eV. Whether the flat cluster of six is the lower gave the observed wetting in 50 of 59 pairs, and wrongly said 'wets' in 9 and 'does not wet' in 0, while guessing that metals alone are wetted gets 50. No nitride, silica or passivated face was among these. A search of twice the effort from another seed, on 25 random pairs of this sort, ended over 0.1 eV lower for 8 of 129 structures and as much higher for 1 (by at most 1.2 eV, or 11% of that one's binding against free atoms). It found 6 forms that the first hadn't, and missed 3. With a denser mesh (and a metal one layer thicker) or a wider sheet, the binding per atom of 12 clusters of four against free atoms moved by at most 0.09 eV (2%). Heaped less flat moved by at most 0.11 eV (10% of its mean size), but for one case whose new search missed the lowest heap, by 2.0 eV.", "energies_eV": {"heaped less flat, for the whole cluster (positive if flat is lower)": {"r²SCAN+rVV10": 0.84, "PBEsol": 0.71, "HSE06+D3(BJ)": 0.95}, "binding per atom, against lone adatoms": {"r²SCAN+rVV10": 0.85, "PBEsol": 0.96, "rev-vdW-DF2": 0.97, "HSE06+D3(BJ)": 0.86}, "binding of the last atom, against a lone adatom": {"r²SCAN+rVV10": 1.71, "PBEsol": 1.91, "rev-vdW-DF2": 1.94, "HSE06+D3(BJ)": 1.71}, "binding per atom, against free atoms": {"r²SCAN+rVV10": 1.81, "PBEsol": 2.06, "rev-vdW-DF2": 2.04, "HSE06+D3(BJ)": 2.03}}, "agreement_on_the_sign": {"heaped less flat, for the whole cluster (positive if flat is lower)": "all 3 methods agree", "binding per atom, against lone adatoms": "all 3 methods agree"}, "changes_of_form": ["In rev-vdW-DF2 the heaped cluster became flat."], "structures_in_r²SCAN+rVV10": {"surface_cell_ang": [[11.87, 0.0], [-4.94, 11.03]], "flat": {"shape": "a line", "raised_atoms": 0, "distances_between_neighbours_ang": [2.75], "each_atom's_nearest_in_the_slab_ang": ["Hf 3.14, O 3.29, O 3.53, O 3.56", "O 2.23"], "heights_over_the_clean_slab's_highest_atom_but_H_ang": [1.71, 1.91], "largest_move_of_a_slab_atom_but_H_ang": 0.34, "bader_charge_e": 0.14, "atoms'_Hirshfeld_moments_muB": [0.0, 0.0], "moment_of_the_cell_muB": 0.0, "highest_filled_and_lowest_empty_level_on_the_mesh_from_the_vacuum_eV": [-5.16, -3.42], "binding_within_the_cluster_lifted_off_and_frozen_eV": 2.21, "binding_of_that_frozen_cluster_to_the_slab_eV": 1.41, "distance_to_its_periodic_image_ang": 9.4, "atoms_from_its_middle_ang": ["Bi 0.47 -1.29 -0.10", "Bi -0.47 1.29 0.10"], "nearest_slab_atoms_ang": ["O -0.06 2.40 -1.79", "Hf 1.01 -1.74 -3.16", "O -0.96 -2.29 -2.89", "O -2.74 1.57 -2.36"]}, "heaped": {"shape": "a line", "raised_atoms": 1, "distances_between_neighbours_ang": [2.64], "each_atom's_nearest_in_the_slab_ang": ["O 4.31", "O 2.66"], "heights_over_the_clean_slab's_highest_atom_but_H_ang": [4.12, 1.68], "largest_move_of_a_slab_atom_but_H_ang": 0.19, "bader_charge_e": 0.05, "atoms'_Hirshfeld_moments_muB": [0.3, -0.2], "moment_of_the_cell_muB": 0.0, "highest_filled_and_lowest_empty_level_on_the_mesh_from_the_vacuum_eV": [-5.05, -3.49], "binding_within_the_cluster_lifted_off_and_frozen_eV": 2.24, "binding_of_that_frozen_cluster_to_the_slab_eV": 0.54, "distance_to_its_periodic_image_ang": 11.3, "atoms_from_its_middle_ang": ["Bi -0.45 -0.23 1.22", "Bi 0.45 0.23 -1.22"], "nearest_slab_atoms_ang": ["O -0.73 -1.47 -2.89", "O -1.05 0.99 -4.03", "Hf 0.92 1.55 -4.31"]}}, "states_in_HSE06+D3(BJ)": {"flat": {"moment_of_the_cell_muB": 0.0, "highest_filled_and_lowest_empty_level_on_the_mesh_from_the_vacuum_eV": [-5.41, -3.16]}, "heaped": {"moment_of_the_cell_muB": 0.0, "highest_filled_and_lowest_empty_level_on_the_mesh_from_the_vacuum_eV": [-5.25, -3.24]}, "clean slab": {"band_edges_from_the_vacuum_on_a_2x2_mesh_through_Gamma_eV": [-7.52, -1.91]}, "D3's_part_of_heaped_less_flat_which_can_jump_with_coordination_eV": 0.34}, "lone_adatom": {"binding_against_the_free_atom_eV": {"r²SCAN+rVV10": 0.96, "PBEsol": 1.1, "rev-vdW-DF2": 1.07, "HSE06+D3(BJ)": 1.17}, "in_r²SCAN+rVV10": {"each_atom's_nearest_in_the_slab_ang": ["O 2.22"], "heights_over_the_clean_slab's_highest_atom_but_H_ang": [1.43], "largest_move_of_a_slab_atom_but_H_ang": 0.37, "bader_charge_e": 0.14, "atoms'_Hirshfeld_moments_muB": [0.8], "moment_of_the_cell_muB": 1.0, "highest_filled_and_lowest_empty_level_on_the_mesh_from_the_vacuum_eV": [-4.63, -3.44]}}, "free_atom's_unpaired_electrons": {"r²SCAN+rVV10": 3.0, "PBEsol": 3.0, "rev-vdW-DF2": 3.0, "HSE06+D3(BJ)": 3.0}, "clean_slab_in_r²SCAN+rVV10": {"band_edges_from_the_vacuum_on_a_2x2_mesh_through_Gamma_eV": [-6.84, -2.35]}, "run_times": ["relaxations with a learned potential, and not DFT, 6 runs (109 to 110 atoms): 1 to 14 s each on one shared H100.", "search for a cluster's structures on the learned potential PET-MAD-S v1.6.0, 2 runs (109 to 110 atoms): 327 to 560 s each on 8 vCPUs (AMD EPYC, Intel Xeon).", "search for a cluster's structures on the learned potential PET-OMat-S v1.0.0, 2 runs (109 to 110 atoms): 290 to 522 s each on 8 vCPUs (AMD EPYC, Intel Xeon).", "r²SCAN+rVV10 points of a first look at a cluster, in the DFT code, 13 runs (109 to 110 atoms): 162 to 931 s each on 8 vCPUs (AMD EPYC, Intel Xeon).", "r²SCAN+rVV10 points of a first look at a cluster (first steps chosen on PET-MAD-S v1.6.0, corrected to them), in the DFT code, 7 runs (109 to 110 atoms): 366 to 1,634 s each on 8 vCPUs (AMD EPYC, AMD EPYC 9755, Intel Xeon).", "r²SCAN+rVV10 points of a first look at a cluster (first steps chosen on PET-OMat-S v1.0.0, corrected to them), in the DFT code, 5 runs (109 to 110 atoms): 250 to 1,675 s each on 8 vCPUs (AMD EPYC, AMD EPYC 9755, Intel Xeon).", "r²SCAN+rVV10 points that relax a cluster, in the DFT code, 6 runs (109 to 110 atoms): 65 to 422 s each on 8 vCPUs (AMD EPYC, AMD EPYC 9755, Intel Xeon).", "r²SCAN+rVV10 points that relax a cluster (first steps chosen on PET-OMat-S v1.0.0, corrected to them), in the DFT code, 4 runs (109 to 110 atoms): 293 to 875 s each on 8 vCPUs (AMD EPYC, AMD EPYC 9755, Intel Xeon).", "r²SCAN+rVV10 points that relax a cluster (first steps chosen on PET-MAD-S v1.6.0, corrected to them), in the DFT code, 3 runs (110 atoms): 161 to 1,416 s each on 8 vCPUs (AMD EPYC, Intel Xeon).", "r²SCAN+rVV10 points that relax a cluster, with the search for lower states, in the DFT code, 2 runs (110 atoms): 2,122 to 2,838 s each on 16 vCPUs (Intel Xeon).", "r²SCAN+rVV10 points that relax a cluster, with the search for lower states (first steps chosen on PET-OMat-S v1.0.0, corrected to them), in the DFT code, 3 runs (109 to 110 atoms): 373 to 2,162 s each on 16 vCPUs (AMD EPYC, Intel Xeon).", "r²SCAN+rVV10 points that relax a cluster, with the search for lower states (first steps chosen on PET-MAD-S v1.6.0, corrected to them), in the DFT code, 2 runs (110 atoms): 2,122 to 2,710 s each on 16 vCPUs (Intel Xeon, Intel Xeon Platinum 8488C).", "PBEsol points that relax a cluster, with the search for lower states, in the DFT code (110 atoms): 362 s on 16 vCPUs (AMD EPYC).", "rev-vdW-DF2 points that relax a cluster, with the search for lower states, in the DFT code, 2 runs (110 atoms): 532 to 1,302 s each on 16 vCPUs (AMD EPYC 9755, Intel Xeon).", "HSE06+D3(BJ) single point of a cluster on its slab, with the search for lower states, in the DFT code, 2 runs (109 to 110 atoms): 2,251 to 4,946 s each on 32 vCPUs (AMD EPYC, AMD EPYC 9755).", "r²SCAN+rVV10 single points of a cluster lifted off its slab, with the search for lower states, in the DFT code, 2 runs (2 atoms): 128 to 219 s each on 8 vCPUs (AMD EPYC 9755).", "PBEsol points that relax a cluster, with the search for lower states (first steps chosen on PET-MAD-S v1.6.0, corrected to them), in the DFT code (110 atoms): 883 s on 16 vCPUs (AMD EPYC 9755).", "rev-vdW-DF2 points that relax a cluster, with the search for lower states (first steps chosen on PET-MAD-S v1.6.0, corrected to them), in the DFT code (110 atoms): 1,101 s on 16 vCPUs (AMD EPYC).", "HSE06+D3(BJ) single point, with no result as it ran out of memory: 6,093 s on 32 vCPUs (AMD EPYC 9755).", "HSE06+D3(BJ) single point of a cluster on its slab, with the search for lower states, in the DFT code (110 atoms): 122 s on one H100.", "r²SCAN+rVV10 relaxation of a clean slab (108 atoms): 353 s on 16 vCPUs (AMD EPYC).", "test of whether clusters break a slab's bonds, on the learned potential PET-MAD-S v1.6.0 (112 atoms): 267 s on 4 vCPUs (AMD EPYC).", "test of whether clusters break a slab's bonds, on the learned potential PET-OMat-S v1.0.0 (112 atoms): 231 s on 4 vCPUs (AMD EPYC).", "drawing of a cluster's random starts, 14 runs (109 to 114 atoms): 1 to 4 s each on 4 vCPUs (AMD EPYC, Intel Xeon).", "PBEsol relaxation of a clean slab, 2 runs (108 atoms): 50 to 159 s each on 16 vCPUs (AMD EPYC).", "PBEsol points that relax a cluster, with the search for lower states (first steps chosen on PET-OMat-S v1.0.0, corrected to them), in the DFT code (109 atoms): 385 s on 16 vCPUs (Intel Xeon).", "rev-vdW-DF2 relaxation of a clean slab, 2 runs (108 atoms): 60 to 187 s each on 16 vCPUs (AMD EPYC).", "rev-vdW-DF2 points that relax a cluster, with the search for lower states (first steps chosen on PET-OMat-S v1.0.0, corrected to them), in the DFT code (109 atoms): 673 s on 16 vCPUs (Intel Xeon).", "r²SCAN+rVV10 single point of a clean slab, with the search for lower states, in the DFT code (108 atoms): 292 s on 16 vCPUs (AMD EPYC).", "r²SCAN+rVV10 states of a free atom in the DFT code (1 atoms): 66 s on 8 vCPUs (AMD EPYC).", "r²SCAN+rVV10 single point of a clean slab, for its band edges, in the DFT code (108 atoms): 10 s on one H200.", "PBEsol single point of a clean slab, with the search for lower states, in the DFT code (108 atoms): 125 s on 16 vCPUs (AMD EPYC).", "PBEsol states of a free atom in the DFT code (1 atoms): 16 s on 8 vCPUs (AMD EPYC).", "rev-vdW-DF2 single point of a clean slab, with the search for lower states, in the DFT code (108 atoms): 132 s on 16 vCPUs (AMD EPYC).", "rev-vdW-DF2 states of a free atom in the DFT code (1 atoms): 38 s on 8 vCPUs (AMD EPYC).", "HSE06+D3(BJ) single point of a clean slab, with the search for lower states, in the DFT code (108 atoms): 84 s on one H200.", "HSE06+D3(BJ) states of a free atom in the DFT code (1 atoms): 33 s on 8 vCPUs (AMD EPYC).", "HSE06+D3(BJ) single point of a clean slab, for its band edges, in the DFT code (108 atoms): 15 s on one H200."]}